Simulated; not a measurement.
{"film": "amorphous In–Ga oxide (In:Ga = 1:2)", "defect": "two H in an oxygen vacancy", "series": "Pairs of H in oxygen vacancies in amorphous In–Ga oxide (In:Ga = 1:2), from site to site", "method": "Plane-wave PAW DFT in our DFT code, at the one k-point (¼, ¼, ¼) and at the film's own fixed lattice. r²SCAN found the structures, with the middle of a smooth cutoff at 330 eV in the searches and then at 540 eV. HSE06, DD-PBE0 and HISS are single points at those structures, at 510 eV. DD-PBE0 has 1/ε∞ = 0.284 of exact exchange, by the film's calculated ε∞, and HISS is a double range-separated hybrid. An even number of electrons was relaxed without spin, and then tested for a lower magnetic state in r²SCAN, but in the hybrids only at saddles with a narrow gap. \"HSE06, relaxed\" is no single point, but has each structure converged again in HSE06. At each charge DFT relaxed starting structures about the site, and for a full shell that stayed there a learned potential proposed more. The lowest form at the site was taken, which needn't be the lowest in the cell. Where hops were searched, it then settled, step by step, into any lower minimum that it reaches with its electrons kept, either over less than 0.2 eV or, if that minimum is no hop away, by a way no higher than its lowest hop. Values are for the settled form unless they say otherwise. At charge 0 only forms with both H on metals were searched, and others may lie lower. At +2, which was searched less widely, the pair is H₂, or one H on metal with a hydroxyl near it. A hop moves an O or H by over 1.5 Å to another site, or changes what an H is bonded to. It keeps any trapped electrons at every minimum and saddle on its way, and in r²SCAN has a barrier back of at least 0.15 eV. Its barrier is r²SCAN's highest saddle over the start, with no zero-point energy or correction for images. Where it has several, those within 0.1 eV of that one were tested too, and some lower ones, as where its prefactor is large. Its rate adds the waiting time over any of them that lengthens the wait by a quarter or more in some method. An untested one may still be the slowest. A rate is along that one way, and counts no time in any minimum but the start. A hop's end may fall further. A single hop may be undone, so these aren't the activation energies of diffusion. Climbing-image nudged elastic bands (NEBs) ran towards the likeliest neighbouring minima. A saddle was sought at each hump, and any that converged was relaxed down both sides, until saddles, or NEBs with no hump, joined the two ends, or a few rounds had run. The lowest hops found are given, with each sort of end in turn. Rates are from harmonic transition-state theory with quantum modes and no thermal expansion, times Skodje and Truhlar's tunnelling factor for a parabolic barrier. A prefactor is one saddle's rate divided by exp(−barrier/kT), so it includes the zero-point energy, which the barrier leaves out. Every method's rate has r²SCAN's prefactor, in which any other mode within 15 cm⁻¹ of zero counts as 15. The modes are the whole cell's, at the lower cutoff. Structures and charges are r²SCAN's. In, Ga and Zn count as bonded to O within 2.65, 2.35 and 2.5 Å, and to H within 2.45, 2.2 and 2.25. A bond to O is broken or made if it passes that by 0.15 Å on both sides. Coordinates are in Å from the O, the vacant site, the H or the middle of two H.", "film's_making": "The film is modelled by 8 cubic, periodic and stoichiometric cells of 180 atoms, with no surface and no hydrogen of their own. A learned potential cooled each from a melt, at 10 K/ps from 1,900 to 700 K, at no pressure. r²SCAN relaxed the cells to zero pressure, though a cube keeps a shear stress of about 1 GPa, and aged them: it put a vacancy (neutral, and +2) or a proton at each O, or a hydride beside each metal atom, relaxed, undid that and relaxed again, and kept any form that was over 0.04 eV lower with no O–O or metal–metal bond. A wider search can still find lower ones. A sputtered or ALD film isn't made so, and its structure may differ.", "known_errors": "At 34 sites r²SCAN's search was repeated with twice the effort and another seed. Of their 50 lowest barriers, 37 stayed within 0.05 eV. The rest moved by a median of 24%, and three several-fold, mostly as the defect began in another form. At the full cutoff and with opposite finite differences, 12 hops' r²SCAN prefactors moved by 0.08 of a decade (root mean square; 20%), but the harmonic approximation itself wasn't tested. Converged again in cells eight times as large, in r²SCAN at the lower cutoff, 61 barriers moved by 0.10 eV (root mean square; 12% of their mean), and most where the defect rearranges the film widely. Nine more had saddles whose filled level lay over r²SCAN's conduction edge or within 0.3 eV of it, and at least four of those ionised. Even with their electrons kept at the defect, the nine fell by 25% on average (17% in HSE06 at those structures), and two by over 75%. At the same structures, 31 r²SCAN barriers differed in VASP by 0.05 eV (root mean square; 6%). Against the RPA at the same structures, 36 barriers of defects with H were on average 12% lower in r²SCAN, and 7 to 8% in HSE06 and DD-PBE0, while HISS's scattered by 12%. For 24 of bare vacancies, the root mean square difference was 5% in HSE06 and DD-PBE0, 10% in r²SCAN and 14% in HISS.", "lab_check": "We found no measured barrier or rate that is known to be this defect's, so these values are unchecked. Models of films' anneals and transistors' drift that were built on like calculations have missed their tests against measurements.", "cell": {"atoms": "In24 Ga48 O108", "side_Å": 13.1, "film's_density_g/cm³": 5.82}, "site": "cell 4, site 120 (Ga3), an O that was chosen at random, apart from its cell's others", "charges": [{"charge": "0", "start": {"vacant_O_site_in_the_perfect_film": {"its_metals_(and_how_many_O_each_has)": "Ga at 1.87 Å (4 O), Ga at 1.88 Å (4 O), Ga at 2.04 Å (6 O)", "Bader_charge_e": -1.31, "electron's_potential_energy_over_the_mean_at_O_eV": -0.26}, "hydrogen_is": "two H on metals", "hydrogen": [{"nearest_O_Å": 2.481, "its_metals": "Ga at 1.55 Å (3 O)", "other_H_Å": 2.429, "Bader_charge_e": -0.41}, {"nearest_O_Å": 2.278, "its_metals": "Ga at 1.61 Å (4 O), Ga at 1.84 Å (4 O)", "other_H_Å": 2.429, "Bader_charge_e": -0.44}]}, "search": "61 relaxations at neighbouring places, 23 NEBs and 31 saddles", "ionising": "It can give electrons to the conduction band, as it becomes one H on metal and a hydroxyl. In r²SCAN the lowest such way found has its top 1.04 eV over the start. That is only an upper bound, and has no rate, since the band lies well over its true edge at this k-point.", "hops": [{"hop": "H moves among the metals", "saddles_on_the_way": 2, "H_moves_Å": [0.23, 2.62], "film's_change": {"furthest_move": "O by 0.71 Å", "move_over_0.5_Å": "2 O", "bonds_made": "1 In–O"}, "saddle": {"its_unstable_mode_moves_most": "H", "hydrogen": [{"nearest_O_Å": 2.491, "its_metals": "Ga at 1.51 Å (3 O), Ga at 2.13 Å (4 O)", "other_H_Å": 1.946, "Bader_charge_e": -0.39}, {"nearest_O_Å": 2.41, "its_metals": "Ga at 1.79 Å (4 O), Ga at 1.98 Å (4 O)", "other_H_Å": 1.946, "Bader_charge_e": -0.49}], "atoms_within_3.5_Å_of_the_moving_H_xyz": "H 0.00 0.00 0.00; Ga 0.76 -1.37 0.86; H 0.71 1.29 1.27; Ga 0.10 1.11 -1.64; O -1.15 -0.27 -2.10; O 0.06 -2.38 -0.60; O 2.40 -0.33 0.43; Ga -1.64 -1.69 -0.96; O 1.37 2.33 -0.90; Ga 2.57 1.47 0.26; O -0.55 -1.95 2.20; O -1.29 2.37 -1.41; Ga -0.02 1.84 2.47; O -2.66 -2.01 0.56", "imaginary_wavenumber_cm⁻¹": 192}, "end": {"hydrogen_is": "two H on metals", "hydrogen": [{"nearest_O_Å": 2.676, "its_metals": "Ga at 1.56 Å (3 O)", "other_H_Å": 2.215, "Bader_charge_e": -0.42}, {"nearest_O_Å": 2.224, "its_metals": "Ga at 1.60 Å (4 O), Ga at 1.80 Å (4 O)", "other_H_Å": 2.215, "Bader_charge_e": -0.48}]}, "end_over_the_start_eV": {"r²SCAN": 0.35, "HSE06": 0.27, "DD-PBE0": 0.26, "HISS": 0.23, "HSE06, relaxed": 0.26}, "barrier_eV": {"r²SCAN": 0.72, "HSE06": 0.71, "DD-PBE0": 0.72, "HISS": 0.74, "HSE06, relaxed": 0.69}, "barrier's_range_across_methods": {"eV": 0.05, "percent_of_their_mean": 8}, "repeats": [{"method": "Exact exchange with RPA correlation in our DFT code, on r²SCAN's orbitals, with a screening cutoff of 200 eV and at the same k-point and structures. The program warns of so coarse a mesh, but in one InGaZnO₄ cell a 2×2×2 one moved a level and two barriers by under 0.01 eV (about 1% of a barrier).", "barrier_eV": 0.72}], "zero-point_change_eV": -0.03, "rates": {"100 °C": {"prefactor_THz": 14.0, "log10_of_the_rate_per_second": {"r²SCAN": 3.4, "HSE06": 3.6, "DD-PBE0": 3.5, "HISS": 3.1, "HSE06, relaxed": 3.8}, "range_in_decades": 0.7, "H's_rate_over_D's": 1.4}, "250 °C": {"prefactor_THz": 11.0, "log10_of_the_rate_per_second": {"r²SCAN": 6.1, "HSE06": 6.2, "DD-PBE0": 6.2, "HISS": 5.9, "HSE06, relaxed": 6.4}, "range_in_decades": 0.5, "H's_rate_over_D's": 1.2}, "400 °C": {"prefactor_THz": 10.0, "log10_of_the_rate_per_second": {"r²SCAN": 7.6, "HSE06": 7.7, "DD-PBE0": 7.7, "HISS": 7.4, "HSE06, relaxed": 7.9}, "range_in_decades": 0.4, "H's_rate_over_D's": 1.2}}}, {"hop": "H moves among the metals", "saddles_on_the_way": 4, "H_moves_Å": [0.12, 3.25], "film's_change": {"furthest_move": "O by 1.85 Å", "move_over_0.5_Å": "7 O and 2 Ga", "bonds_broken": "1 In–O and 8 Ga–O", "bonds_made": "3 Ga–O"}, "saddle": {"its_unstable_mode_moves_most": "H", "hydrogen": [{"nearest_O_Å": 2.629, "its_metals": "Ga at 1.56 Å (3 O)", "other_H_Å": 2.548, "Bader_charge_e": -0.42}, {"nearest_O_Å": 2.239, "its_metals": "Ga at 1.52 Å (3 O)", "other_H_Å": 2.548, "Bader_charge_e": -0.36}], "atoms_within_3.5_Å_of_the_moving_H_xyz": "H 0.00 0.00 0.00; Ga -0.84 1.18 -0.48; O -0.63 -2.01 0.75; O 1.52 -0.25 1.74; Ga 1.67 1.43 0.98; O 0.73 2.26 -0.53; Ga 0.40 -2.31 -0.80; O 1.58 -1.17 -1.53; O -2.45 -0.01 -0.59; H -0.84 0.79 2.27; Ga 0.13 -1.38 2.43; Ga -2.41 -1.66 0.29; O -2.03 2.50 -0.17; In 3.37 -0.66 -0.65", "imaginary_wavenumber_cm⁻¹": 183}, "end": {"hydrogen_is": "two H on metals", "hydrogen": [{"nearest_O_Å": 2.506, "its_metals": "Ga at 1.54 Å (3 O)", "other_H_Å": 4.273, "Bader_charge_e": -0.39}, {"nearest_O_Å": 2.541, "its_metals": "Ga at 1.55 Å (3 O)", "other_H_Å": 4.273, "Bader_charge_e": -0.4}]}, "end_over_the_start_eV": {"r²SCAN": -0.04, "HSE06": -0.16, "DD-PBE0": -0.19, "HISS": -0.39, "HSE06, relaxed": -0.17}, "barrier_eV": {"r²SCAN": 0.84, "HSE06": 0.72, "DD-PBE0": 0.7, "HISS": 0.65, "HSE06, relaxed": 0.72}, "barrier's_range_across_methods": {"eV": 0.2, "percent_of_their_mean": 27}, "zero-point_change_eV": 0.0, "rates": {"100 °C": {"prefactor_THz": 77.0, "log10_of_the_rate_per_second": {"r²SCAN": 2.5, "HSE06": 4.2, "DD-PBE0": 4.4, "HISS": 5.2, "HSE06, relaxed": 4.1}, "range_in_decades": 2.7, "H's_rate_over_D's": 1.1}, "250 °C": {"prefactor_THz": 94.0, "log10_of_the_rate_per_second": {"r²SCAN": 5.8, "HSE06": 7.1, "DD-PBE0": 7.2, "HISS": 7.7, "HSE06, relaxed": 7.0}, "range_in_decades": 1.9, "H's_rate_over_D's": 1.1}, "400 °C": {"prefactor_THz": 100.0, "log10_of_the_rate_per_second": {"r²SCAN": 7.7, "HSE06": 8.7, "DD-PBE0": 8.7, "HISS": 9.2, "HSE06, relaxed": 8.6}, "range_in_decades": 1.5, "H's_rate_over_D's": 1.1}}}, {"hop": "from two H on metals to H₂", "saddles_on_the_way": 2, "H_moves_Å": [1.52, 0.78], "film's_change": {"furthest_move": "O by 0.86 Å", "move_over_0.5_Å": "3 O and 2 Ga", "bonds_broken": "4 Ga–O", "bonds_made": "1 In–O and 1 Ga–O"}, "saddle": {"its_unstable_mode_moves_most": "H", "hydrogen": [{"nearest_O_Å": 2.855, "its_metals": "Ga at 2.06 Å (3 O)", "other_H_Å": 0.825, "Bader_charge_e": 0.05}, {"nearest_O_Å": 2.42, "its_metals": "Ga at 1.83 Å (3 O)", "other_H_Å": 0.825, "Bader_charge_e": -0.24}], "atoms_within_3.5_Å_of_the_moving_H_xyz": "H 0.00 0.00 0.00; H -0.47 0.15 -0.66; Ga 0.53 0.28 1.98; Ga 1.11 -2.06 0.53; Ga -0.07 0.56 -2.40; O -0.99 2.56 0.78; O 2.65 -1.08 -0.22; O -1.37 0.48 2.54; Ga 2.76 0.67 -0.72; O 0.42 -2.72 -1.12; O 1.63 1.08 -2.24; O -0.91 -1.02 -2.73; Ga -2.40 1.47 1.22; O 2.35 2.05 0.33; O -1.30 1.86 -2.18; O -3.14 0.25 0.00; Ga -1.36 -2.43 -1.52; O -0.29 -2.81 1.72", "imaginary_wavenumber_cm⁻¹": 262}, "end": {"hydrogen_is": "H₂", "hydrogen": [{"nearest_O_Å": 2.557, "other_H_Å": 0.755, "Bader_charge_e": -0.1}, {"nearest_O_Å": 1.955, "other_H_Å": 0.755, "Bader_charge_e": 0.05}], "trapped_electrons": {"of_the_highest_filled_level": "Ga with 3 O has 26% (and gains 0.79 e), Ga with 4 O has 12% (and gains 0.42 e)", "closest_of_those_metals": "Ga–Ga at 2.64 Å, against 3.30 in the perfect film"}}, "end_over_the_start_eV": {"r²SCAN": 1.32, "HSE06": 1.3, "DD-PBE0": 1.33, "HISS": 1.37, "HSE06, relaxed": 1.28}, "barrier_eV": {"r²SCAN": 1.65, "HSE06": 1.68, "DD-PBE0": 1.73, "HISS": 1.81, "HSE06, relaxed": 1.66}, "barrier's_range_across_methods": {"eV": 0.17, "percent_of_their_mean": 10}, "zero-point_change_eV": -0.05, "rates": {"100 °C": {"prefactor_THz": 500.0, "log10_of_the_rate_per_second": {"r²SCAN": -7.5, "HSE06": -8.0, "DD-PBE0": -8.7, "HISS": -9.8, "HSE06, relaxed": -7.7}, "range_in_decades": 2.3, "H's_rate_over_D's": 1.3}, "250 °C": {"prefactor_THz": 480.0, "log10_of_the_rate_per_second": {"r²SCAN": -1.2, "HSE06": -1.5, "DD-PBE0": -2.0, "HISS": -2.8, "HSE06, relaxed": -1.3}, "range_in_decades": 1.6, "H's_rate_over_D's": 1.2}, "400 °C": {"prefactor_THz": 490.0, "log10_of_the_rate_per_second": {"r²SCAN": 2.4, "HSE06": 2.1, "DD-PBE0": 1.7, "HISS": 1.1, "HSE06, relaxed": 2.2}, "range_in_decades": 1.3, "H's_rate_over_D's": 1.1}}}]}], "note_on_the_runs": "A run of rough relaxations has up to four, with the time of all and the steps of the longest.", "run_times": ["rough r²SCAN relaxations of a search, in our DFT code, 16 runs (181 atoms): 245 to 1,017 s each on 8 vCPUs (AMD EPYC, Intel Xeon).", "rough r²SCAN bands, with their saddles and descents, in our DFT code, 23 runs (181 atoms): 95 to 3,653 s each on 8 vCPUs (AMD EPYC, Intel Xeon).", "r²SCAN saddle search and single point, in our DFT code, 4 runs (181 atoms): 216 to 870 s each on 8 vCPUs (AMD EPYC, Intel Xeon).", "single points in HSE06, DD-PBE0, HISS, with the search for lower states, in our DFT code, 6 runs (181 atoms): 43 to 131 s each on one H100.", "HSE06 saddle search and single point, in our DFT code, 3 runs (181 atoms): 33 to 38 s each on one H100.", "r²SCAN relaxation and single point, in our DFT code, 3 runs (181 atoms): 187 to 591 s each on 8 vCPUs (AMD EPYC, Intel Xeon).", "HSE06 relaxation and single point, in our DFT code, 3 runs (181 atoms): 25 to 33 s each on one H100.", "the whole cell's rough r²SCAN force constants, by finite differences, in our DFT code, 6 runs (181 atoms): 209 to 243 s each on one H100.", "single point with r²SCAN, then the RPA, in our DFT code, 2 runs (181 atoms): 102 to 109 s each on one H100.", "single points in r²SCAN, HSE06, DD-PBE0, HISS, with the search for lower states, in our DFT code, 3 runs (181 atoms): 41 to 56 s each on one H100."]}